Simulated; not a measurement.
{"formula": "Ge2SiS4", "space_group": "P2_1/c", "property": "band gap", "method": {"name": "HSE06, without phonons or spin–orbit coupling, but for the values that name the coupling", "program": "dft", "known_error": "In our tests on 150 semiconductors to which it gave 1 to 4 eV, HSE06 missed the measured gap by 0.3 eV on average, and was up to about 1 eV too narrow in ionic ones."}, "notes": ["HSE06's band edges were sought on its k-mesh, at points where the ground state's bands lie at or near their edges, and where its own levels pointed to a narrower gap. So a place that symmetry doesn't fix is usually taken from those bands, and is only rough.", "Coordinates of k are in the reciprocal axes of the conventional cell."], "values": {"band_gap_eV": 3.04, "gap_type": "indirect", "valence_top_at": "near k = (0.53, 0.04, −0.25)", "conduction_bottom_at": "Γ", "least_direct_gap_eV": 3.13, "least_direct_gap_at": "near k = (0.43, 0.28, 0.16)", "band_gap_with_spin_orbit_eV": 3.04}, "structure": {"cell": {"a": 8.015, "b": 8.38, "c": 10.923, "beta": 117.37}, "sites": [["Ge", "4e", 0.0347, 0.1679, 0.2803], ["Ge", "4e", 0.4754, 0.747, 0.9026], ["Si", "4e", 0.1997, 0.7179, 0.5298], ["S", "4e", 0.0659, 0.1902, 0.6043], ["S", "4e", 0.1939, 0.6237, 0.7101], ["S", "4e", 0.2487, 0.5411, 0.4064], ["S", "4e", 0.4319, 0.6296, 0.0857]], "relaxed_in": "r²SCAN+rVV10", "starting_structure": "a guess, made by putting other elements into another crystal's structure, and relaxing or resizing it with learned potentials"}, "ground_state": {"method": "r²SCAN+rVV10", "program": "dft", "energy_above_hull_meV_per_atom": 56, "band_gap_eV": 2.5, "magnetic_order": "none"}, "notes_on_the_results": {"notes": ["Spin–orbit coupling doesn't change the gap in r²SCAN on this structure, and so is taken not to change HSE06's."]}, "run_times": {"this_property": ["HSE06 single point with band energies (28 atoms, 20 k-points, bands at 3 k-points): 37 s on 32 vCPUs (AMD EPYC).", "r²SCAN single point (28 atoms, 16 k-points): 12 s on 4 vCPUs (AMD EPYC).", "r²SCAN single point (28 atoms, 60 k-points): 12 s on 16 vCPUs (AMD EPYC).", "r²SCAN single point with band energies, 3 runs (28 atoms, 16 k-points): from 14 s (bands at 34 k-points) to 20 s (bands at 50 k-points) on 16 vCPUs (AMD EPYC), summing to 51 s.", "r²SCAN+SOC single point with band energies (28 atoms, 16 k-points, with a search for the band edges over many further k-points): 31 s on 16 vCPUs (AMD EPYC).", "Together these used 46 vCPU-minutes.", "Of these, the runs added for a study of the band edges with spin–orbit coupling (methods run: r²SCAN, r²SCAN+SOC) used 26 vCPU-minutes.", "A calculation may also rest on runs that weren't added for it."]}}